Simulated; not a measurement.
{"formula": "Ag3TaSe3S", "space_group": "R3m", "property": "phonon spectrum", "method": {"name": "harmonic phonons by finite displacements in r²SCAN+rVV10", "program": "The DFT code for the forces and phonopy 4.13 for the interpolation, with our own scripts for the force constants and sums", "known_error": "In our tests of r²SCAN on insulators without moments, the highest optical frequency at Γ, without any longitudinal shift, was typically 1.3% from the measured one (91 crystals) and the entropy at 298 K 1.2% (62), with nine in ten within about 6 and 4%, but one soft polar mode was 30% too low."}, "notes": ["The force constants are from frozen waves at 4 distinct wavevectors, on a superlattice that is at least 12 Å across.", "The LO–TO splitting is from Born charges and ε∞ found by perturbation theory with r²SCAN.", "The optical frequencies at Γ are without the shift of the longitudinal modes.", "The sums over the modes are given whether or not the crystal survives to each temperature, and leave out anharmonicity and thermal expansion.", "An instability between the calculated wavevectors could be missed, as could a weak one to a uniform strain.", "The Debye temperature is that of a Debye spectrum with the same mean frequency, and can lie far from the usual one, which rests on the sound waves.", "The dispersion's lines are in the reciprocal axes of the conventional cell, and run from Γ up to the wave that doubles the primitive cell. A point with * is interpolated, which is least sure for the lowest branches, and can make a real mode imaginary. At ζ = 0 the longitudinal modes have their shift for that direction.", "Wavevectors q are in the reciprocal axes of the conventional cell.", "The values leave out spin–orbit coupling.", "The remaining notes are on the crystal's structure and ground state.", "r²SCAN+rVV10 puts Cu's and Ag's filled d levels too high, so such a compound's gap is typically 0.6 to 1.1 eV too narrow, and can close."], "structure": {"cell": {"a": 8.52, "c": 10.894}, "sites": [["Ag", "9b", 0.1667, 0.8333, 0], ["Ta", "3a", 0, 0, 0.1669], ["Se", "9b", 0.1588, 0.8412, 0.2408], ["S", "3a", 0, 0, 0.9541]], "relaxed_in": "r²SCAN+rVV10", "starting_structure": "a guess, made by putting other elements into another crystal's structure, and relaxing or resizing it with learned potentials"}, "values": {"has_imaginary_modes": false, "highest_frequency_cm-1": 388, "optical_frequencies_at_gamma_cm-1": [33, 34, 34, 97, 100, 100, 104, 104, 110, 162, 164, 164, 176, 176, 179, 236, 248, 248, 262, 262, 381], "highest_longitudinal_frequency_at_gamma_cm-1": 388, "frequencies_at_zone_boundary_cm-1": {"q = (0, 1/2, 1)": [13, 31, 36, 37, 56, 58, 82, 100, 105, 105, 107, 109, 158, 162, 164, 174, 179, 180, 238, 247, 251, 262, 265, 384], "q = (1/2, 0, 1/2)": [16, 16, 34, 36, 39, 56, 96, 98, 100, 104, 105, 109, 160, 161, 165, 175, 176, 181, 236, 248, 249, 261, 266, 382], "q = (0, 0, 3/2)": [17, 17, 18, 58, 58, 62, 81, 81, 107, 107, 107, 121, 159, 162, 162, 176, 179, 179, 241, 250, 250, 264, 264, 387]}, "dispersion_cm-1": {"(ζ, 0, 0)": {"ζ = 0": [0, 0, 0, 33, 35, 35, 97, 101, 101, 103, 104, 110, 162, 164, 164, 176, 176, 179, 236, 248, 250, 262, 265, 381], "ζ = 3/8*": [19, 23, 32, 33, 37, 40, 97, 99, 102, 103, 105, 109, 161, 163, 164, 174, 177, 181, 236, 248, 249, 262, 265, 381], "ζ = 3/4*": [25, 27, 29, 45, 46, 58, 88, 93, 103, 105, 106, 116, 160, 161, 162, 176, 178, 180, 239, 249, 250, 262, 264, 385], "ζ = 9/8*": [21, 27, 28, 46, 53, 59, 86, 91, 104, 105, 105, 117, 159, 161, 161, 177, 179, 180, 240, 249, 250, 262, 264, 386], "ζ = 3/2": [13, 31, 36, 37, 56, 58, 82, 100, 105, 105, 107, 109, 158, 162, 164, 174, 179, 180, 238, 247, 251, 262, 265, 384]}, "(ζ, ζ, 0)": {"ζ = 0": [0, 0, 0, 33, 35, 35, 97, 101, 101, 103, 104, 110, 162, 164, 164, 176, 176, 179, 236, 248, 250, 262, 265, 381], "ζ = 1/6*": [11, 21, 29, 34, 35, 37, 97, 100, 101, 103, 106, 108, 161, 164, 164, 174, 176, 181, 236, 248, 250, 262, 265, 381], "ζ = 1/4*": [18, 27, 34, 36, 37, 42, 95, 99, 102, 103, 107, 108, 160, 163, 164, 174, 177, 181, 236, 248, 249, 262, 265, 381], "ζ = 1/3*": [23, 24, 35, 37, 46, 50, 90, 100, 103, 104, 107, 108, 159, 163, 164, 174, 178, 181, 237, 247, 250, 262, 265, 382], "ζ = 1/2": [13, 31, 36, 37, 56, 58, 82, 100, 105, 105, 107, 109, 158, 162, 164, 174, 179, 180, 238, 247, 251, 262, 265, 384]}, "(0, 0, ζ)": {"ζ = 0": [0, 0, 0, 33, 34, 34, 97, 101, 101, 103, 103, 111, 162, 164, 164, 176, 176, 180, 238, 248, 248, 262, 262, 388], "ζ = 3/8*": [18, 18, 30, 32, 37, 37, 98, 99, 99, 103, 103, 112, 162, 162, 162, 177, 177, 180, 239, 248, 248, 262, 262, 387], "ζ = 3/4*": [27, 27, 28, 44, 44, 51, 94, 94, 102, 104, 104, 116, 160, 160, 160, 178, 179, 179, 240, 249, 249, 263, 263, 386], "ζ = 9/8*": [22, 23, 23, 53, 53, 60, 86, 86, 105, 106, 106, 119, 159, 161, 161, 177, 179, 179, 241, 250, 250, 263, 263, 386], "ζ = 3/2": [17, 17, 18, 58, 58, 62, 81, 81, 107, 107, 107, 121, 159, 162, 162, 176, 179, 179, 241, 250, 250, 264, 264, 387]}}, "density_of_states": {"bin_width_cm-1": 20, "percent_of_modes": [2, 15, 7, 0, 8, 17, 0, 3, 19, 3, 0, 4, 9, 8, 0, 0, 0, 0, 0, 4]}, "mean_frequency_cm-1": 145, "mean_frequency_by_element_cm-1": {"Ag": 88, "Ta": 149, "Se": 158, "S": 273}, "debye_temperature_of_the_mean_frequency_K": 279, "widest_gap_cm-1": 115, "branch_groups": [{"branches": 6, "range_cm-1": [0, 62], "kinetic_energy_percent": {"Ag": 62, "Se": 25, "Ta": 10}}, {"branches": 6, "range_cm-1": [81, 121], "kinetic_energy_percent": {"Ag": 62, "Ta": 22, "Se": 15}}, {"branches": 3, "range_cm-1": [158, 165], "kinetic_energy_percent": {"Se": 74, "Ag": 25}}, {"branches": 3, "range_cm-1": [174, 181], "kinetic_energy_percent": {"Se": 78, "Ag": 19}}, {"branches": 3, "range_cm-1": [236, 251], "kinetic_energy_percent": {"Se": 62, "Ta": 22, "S": 12}}, {"branches": 2, "range_cm-1": [261, 266], "kinetic_energy_percent": {"S": 71, "Ta": 12, "Se": 11}}, {"branches": 1, "range_cm-1": [381, 388], "kinetic_energy_percent": {"S": 86, "Ta": 13}}], "zero_point_energy_meV_per_atom": 27.0, "vibrational_free_energy_meV_per_atom": {"50 K": 25, "100 K": 18, "200 K": -8, "298 K": -46, "600 K": -204, "1000 K": -473}, "vibrational_entropy_J_per_K_mol_atoms": {"50 K": 8.6, "100 K": 18.1, "200 K": 31.9, "298 K": 41.1, "600 K": 58.1, "1000 K": 70.7}, "isochoric_heat_capacity_J_per_K_mol_atoms": {"50 K": 10.2, "100 K": 17.2, "200 K": 22.2, "298 K": 23.6, "600 K": 24.6, "1000 K": 24.8}, "isochoric_specific_heat_at_298_K_J_per_g_K": 0.244, "mean_on_site_force_constant_N_per_m": {"Ag": 70, "Ta": 333, "Se": 139, "S": 157}, "rms_displacement_along_one_axis_at_298_K_Å": {"Ag": 0.191, "Ta": 0.115, "Se": 0.154, "S": 0.15}, "rms_displacement_along_one_axis_at_0_K_Å": {"Ag": 0.054, "Ta": 0.034, "Se": 0.047, "S": 0.054}, "rms_displacement_by_axis_at_298_K_Å": {"Ag": {"c": 0.192, "perpendicular to c": 0.191}, "Ta": {"c": 0.115, "perpendicular to c": 0.115}, "Se": {"c": 0.16, "perpendicular to c": 0.15}, "S": {"c": 0.125, "perpendicular to c": 0.161}}}, "ground_state": {"method": "r²SCAN+rVV10", "program": "dft", "energy_above_hull_meV_per_atom": 37, "magnetic_order": "none"}, "notes_on_the_results": {"notes": ["The zone's boundary is listed only where a wave doubles the cell. The softest mode there has 71% of its kinetic energy on Ag and 26% on Se. Ag moves furthest."]}, "run_times": {"this_property": ["r²SCAN+rVV10 single point (8 atoms, 128 k-points): 22 s on 4 vCPUs (AMD EPYC).", "r²SCAN+rVV10 single point, 46 runs: from 10 s (8 atoms, 128 k-points) to 24 s (16 atoms, 64 k-points) on 16 vCPUs, summing to 14 min.", "r²SCAN DFPT permittivity and Born charges with their ground state (8 atoms, 80 k-points, further k-points of its own for the field's response): 20 s on 16 vCPUs (AMD EPYC).", "phonopy, phonon spectrum and thermal properties from given force constants (8 atoms): 2 s on 4 vCPUs (AMD EPYC).", "phonopy, phonon density of states from given force constants (8 atoms): 2 s on 4 vCPUs (AMD EPYC).", "phonopy, phonon dispersion from given force constants (8 atoms): 2 s on 4 vCPUs (AMD EPYC).", "Together these used 3.7 vCPU-hours."]}}